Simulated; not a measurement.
{"formula": "ZrTa(PO4)3", "space_group": "R3c", "property": "infrared spectrum", "method": {"name": "r²SCAN, from the harmonic vibrations at Γ and the Born charges", "program": "dft", "known_error": "In our tests of r²SCAN on 200 measured infrared and Raman lines of 41 crystals, half of the frequencies were within 1.6% and nine in ten within 7%, soft ones worst, but no intensity was compared with a measurement."}, "notes": ["By symmetry, the optical modes are 16A1 + 33E, seen in both Raman and infrared spectra; and 17A2, seen in neither.", "Only a few kinds of bond are examined in naming a mode's motion, so it may also stretch others.", "The lines are at their harmonic, transverse frequencies. Stability away from Γ wasn't calculated. Intensities are areas, averaged over directions and for a mole of the formula as it's written. A relative one has the largest as 100, and is null where symmetry forbids the line. Brackets give the direction of the field that is absorbed. Only the main shares of the kinetic energy are given.", "The values leave out spin–orbit coupling.", "The remaining notes are on the crystal's structure and ground state.", "In a wide-gap oxide of Ti, V, Nb, Ta, Mo or W, the gap in r²SCAN is typically 0 to 15% below the measured edge of absorption, by our tests.", "With spin–orbit coupling a gap in r²SCAN is usually too narrow, so it needn't be nearer the real one than the gap without."], "values": {"infrared_active_lines": 49, "strongest_line_cm-1": 927, "its_intensity_km_per_mol": 5832, "total_intensity_km_per_mol": 24179, "highest_polar_longitudinal_frequency_cm-1": 1270, "lines": [{"frequency_cm-1": 46, "symmetry": "E (⊥ c)", "relative_intensity": 0, "raman_active": true, "kinetic_energy": "O 88%", "motion": "turns PO₄ groups"}, {"frequency_cm-1": 57, "symmetry": "A2", "relative_intensity": null, "raman_active": false, "kinetic_energy": "O 96%", "motion": "turns PO₄ groups"}, {"frequency_cm-1": 106, "symmetry": "A1 (∥ c)", "relative_intensity": 0, "raman_active": true, "kinetic_energy": "O 50%, Ta 26%, Zr 22%"}, {"frequency_cm-1": 107, "symmetry": "E (⊥ c)", "relative_intensity": 0, "raman_active": true, "kinetic_energy": "O 87%", "motion": "turns PO₄ groups"}, {"frequency_cm-1": 123, "symmetry": "E (⊥ c)", "relative_intensity": 0, "raman_active": true, "kinetic_energy": "O 63%, Ta 16%"}, {"frequency_cm-1": 128, "symmetry": "E (⊥ c)", "relative_intensity": 0, "raman_active": true, "kinetic_energy": "O 49%, Ta 25%, P 15%"}, {"frequency_cm-1": 130, "symmetry": "A2", "relative_intensity": null, "raman_active": false, "kinetic_energy": "Ta 40%, O 28%, P 19%"}, {"frequency_cm-1": 140, "symmetry": "A1 (∥ c)", "relative_intensity": 0, "raman_active": true, "kinetic_energy": "O 62%, P 20%", "motion": "shifts PO₄ groups"}, {"frequency_cm-1": 149, "symmetry": "E (⊥ c)", "relative_intensity": 0, "raman_active": true, "kinetic_energy": "O 52%, Ta 26%, P 22%", "motion": "shifts PO₄ groups"}, {"frequency_cm-1": 160, "symmetry": "E (⊥ c)", "relative_intensity": 0, "raman_active": true, "kinetic_energy": "Zr 38%, O 34%, P 18%"}, {"frequency_cm-1": 162, "symmetry": "A1 (∥ c)", "relative_intensity": 0, "raman_active": true, "kinetic_energy": "O 71%, P 22%", "motion": "shifts PO₄ groups"}, {"frequency_cm-1": 167, "symmetry": "A2", "relative_intensity": null, "raman_active": false, "kinetic_energy": "O 75%, Zr 16%", "motion": "turns PO₄ groups"}, {"frequency_cm-1": 168, "symmetry": "A1 (∥ c)", "relative_intensity": 0, "raman_active": true, "kinetic_energy": "O 93%", "motion": "turns PO₄ groups"}, {"frequency_cm-1": 190, "symmetry": "A2", "relative_intensity": null, "raman_active": false, "kinetic_energy": "O 70%, Ta 19%"}, {"frequency_cm-1": 193, "symmetry": "E (⊥ c)", "relative_intensity": 1, "raman_active": true, "kinetic_energy": "O 75%", "motion": "turns PO₄ groups"}, {"frequency_cm-1": 204, "symmetry": "E (⊥ c)", "relative_intensity": 2, "raman_active": true, "kinetic_energy": "O 85%", "motion": "turns PO₄ groups"}, {"frequency_cm-1": 233, "symmetry": "E (⊥ c)", "relative_intensity": 0, "raman_active": true, "kinetic_energy": "O 65%, Ta 26%"}, {"frequency_cm-1": 238, "symmetry": "A2", "relative_intensity": null, "raman_active": false, "kinetic_energy": "O 63%, Ta 27%"}, {"frequency_cm-1": 244, "symmetry": "E (⊥ c)", "relative_intensity": 5, "raman_active": true, "kinetic_energy": "O 88%", "motion": "turns PO₄ groups"}, {"frequency_cm-1": 246, "symmetry": "A1 (∥ c)", "relative_intensity": 10, "raman_active": true, "kinetic_energy": "O 73%"}, {"frequency_cm-1": 250, "symmetry": "A2", "relative_intensity": null, "raman_active": false, "kinetic_energy": "O 50%, Zr 47%"}, {"frequency_cm-1": 266, "symmetry": "E (⊥ c)", "relative_intensity": 2, "raman_active": true, "kinetic_energy": "O 47%, Zr 42%"}, {"frequency_cm-1": 287, "symmetry": "E (⊥ c)", "relative_intensity": 5, "raman_active": true, "kinetic_energy": "O 74%, Zr 16%"}, {"frequency_cm-1": 305, "symmetry": "A1 (∥ c)", "relative_intensity": 0, "raman_active": true, "kinetic_energy": "O 74%, Zr 19%"}, {"frequency_cm-1": 306, "symmetry": "E (⊥ c)", "relative_intensity": 51, "raman_active": true, "kinetic_energy": "O 78%"}, {"frequency_cm-1": 309, "symmetry": "A2", "relative_intensity": null, "raman_active": false, "kinetic_energy": "O 76%", "motion": "shifts PO₄ groups"}, {"frequency_cm-1": 314, "symmetry": "A1 (∥ c)", "relative_intensity": 19, "raman_active": true, "kinetic_energy": "O 88%"}, {"frequency_cm-1": 319, "symmetry": "E (⊥ c)", "relative_intensity": 1, "raman_active": true, "kinetic_energy": "O 88%"}, {"frequency_cm-1": 352, "symmetry": "E (⊥ c)", "relative_intensity": 0, "raman_active": true, "kinetic_energy": "O 82%", "motion": "shifts PO₄ groups"}, {"frequency_cm-1": 371, "symmetry": "A2", "relative_intensity": null, "raman_active": false, "kinetic_energy": "O 87%", "motion": "shifts PO₄ groups"}, {"frequency_cm-1": 375, "symmetry": "E (⊥ c)", "relative_intensity": 2, "raman_active": true, "kinetic_energy": "O 99%", "motion": "bends PO₄ groups"}, {"frequency_cm-1": 407, "symmetry": "E (⊥ c)", "relative_intensity": 0, "raman_active": true, "kinetic_energy": "O 98%", "motion": "bends PO₄ groups"}, {"frequency_cm-1": 413, "symmetry": "A1 (∥ c)", "relative_intensity": 0, "raman_active": true, "kinetic_energy": "O 96%", "motion": "bends PO₄ groups"}, {"frequency_cm-1": 413, "symmetry": "E (⊥ c)", "relative_intensity": 0, "raman_active": true, "kinetic_energy": "O 95%", "motion": "bends PO₄ groups"}, {"frequency_cm-1": 433, "symmetry": "E (⊥ c)", "relative_intensity": 0, "raman_active": true, "kinetic_energy": "O 97%", "motion": "bends PO₄ groups"}, {"frequency_cm-1": 433, "symmetry": "A2", "relative_intensity": null, "raman_active": false, "kinetic_energy": "O 88%", "motion": "bends PO₄ groups"}, {"frequency_cm-1": 436, "symmetry": "A1 (∥ c)", "relative_intensity": 0, "raman_active": true, "kinetic_energy": "O 98%", "motion": "bends PO₄ groups"}, {"frequency_cm-1": 442, "symmetry": "A2", "relative_intensity": null, "raman_active": false, "kinetic_energy": "O 95%", "motion": "bends PO₄ groups"}, {"frequency_cm-1": 552, "symmetry": "E (⊥ c)", "relative_intensity": 0, "raman_active": true, "kinetic_energy": "O 55%, P 44%", "motion": "bends PO₄ groups"}, {"frequency_cm-1": 558, "symmetry": "A1 (∥ c)", "relative_intensity": 0, "raman_active": true, "kinetic_energy": "O 49%, P 44%", "motion": "bends PO₄ groups"}, {"frequency_cm-1": 566, "symmetry": "E (⊥ c)", "relative_intensity": 0, "raman_active": true, "kinetic_energy": "P 52%, O 48%", "motion": "bends PO₄ groups"}, {"frequency_cm-1": 569, "symmetry": "A2", "relative_intensity": null, "raman_active": false, "kinetic_energy": "O 57%, P 43%", "motion": "bends PO₄ groups"}, {"frequency_cm-1": 577, "symmetry": "E (⊥ c)", "relative_intensity": 0, "raman_active": true, "kinetic_energy": "O 53%, P 42%", "motion": "bends PO₄ groups"}, {"frequency_cm-1": 591, "symmetry": "E (⊥ c)", "relative_intensity": 0, "raman_active": true, "kinetic_energy": "O 58%, P 35%", "motion": "bends PO₄ groups"}, {"frequency_cm-1": 593, "symmetry": "A2", "relative_intensity": null, "raman_active": false, "kinetic_energy": "O 51%, P 49%", "motion": "bends PO₄ groups"}, {"frequency_cm-1": 594, "symmetry": "A1 (∥ c)", "relative_intensity": 0, "raman_active": true, "kinetic_energy": "O 58%, P 36%", "motion": "bends PO₄ groups"}, {"frequency_cm-1": 630, "symmetry": "E (⊥ c)", "relative_intensity": 0, "raman_active": true, "kinetic_energy": "O 62%, P 36%", "motion": "bends PO₄ groups"}, {"frequency_cm-1": 631, "symmetry": "A1 (∥ c)", "relative_intensity": 4, "raman_active": true, "kinetic_energy": "O 58%, P 42%", "motion": "bends PO₄ groups"}, {"frequency_cm-1": 650, "symmetry": "E (⊥ c)", "relative_intensity": 0, "raman_active": true, "kinetic_energy": "O 65%, P 30%", "motion": "bends PO₄ groups"}, {"frequency_cm-1": 653, "symmetry": "A2", "relative_intensity": null, "raman_active": false, "kinetic_energy": "O 67%, P 28%", "motion": "bends PO₄ groups"}, {"frequency_cm-1": 927, "symmetry": "E (⊥ c)", "relative_intensity": 100, "raman_active": true, "kinetic_energy": "O 63%, P 36%", "motion": "stretches P–O antisymmetrically"}, {"frequency_cm-1": 937, "symmetry": "A1 (∥ c)", "relative_intensity": 51, "raman_active": true, "kinetic_energy": "O 65%, P 35%", "motion": "stretches P–O antisymmetrically"}, {"frequency_cm-1": 950, "symmetry": "E (⊥ c)", "relative_intensity": 0, "raman_active": true, "kinetic_energy": "O 72%, P 28%", "motion": "stretches P–O antisymmetrically"}, {"frequency_cm-1": 987, "symmetry": "E (⊥ c)", "relative_intensity": 27, "raman_active": true, "kinetic_energy": "O 72%, P 28%", "motion": "stretches P–O antisymmetrically"}, {"frequency_cm-1": 1003, "symmetry": "A2", "relative_intensity": null, "raman_active": false, "kinetic_energy": "O 69%, P 30%", "motion": "stretches P–O antisymmetrically"}, {"frequency_cm-1": 1017, "symmetry": "E (⊥ c)", "relative_intensity": 14, "raman_active": true, "kinetic_energy": "O 68%, P 31%", "motion": "stretches P–O antisymmetrically"}, {"frequency_cm-1": 1084, "symmetry": "E (⊥ c)", "relative_intensity": 10, "raman_active": true, "kinetic_energy": "O 77%, P 23%", "motion": "stretches P–O"}, {"frequency_cm-1": 1088, "symmetry": "E (⊥ c)", "relative_intensity": 47, "raman_active": true, "kinetic_energy": "O 74%, P 26%", "motion": "stretches P–O"}, {"frequency_cm-1": 1093, "symmetry": "A1 (∥ c)", "relative_intensity": 33, "raman_active": true, "kinetic_energy": "O 61%, P 39%", "motion": "stretches P–O antisymmetrically"}, {"frequency_cm-1": 1102, "symmetry": "A2", "relative_intensity": null, "raman_active": false, "kinetic_energy": "O 91%", "motion": "stretches P–O"}, {"frequency_cm-1": 1111, "symmetry": "E (⊥ c)", "relative_intensity": 7, "raman_active": true, "kinetic_energy": "O 79%, P 21%", "motion": "stretches P–O"}, {"frequency_cm-1": 1118, "symmetry": "A1 (∥ c)", "relative_intensity": 2, "raman_active": true, "kinetic_energy": "O 98%", "motion": "stretches P–O symmetrically"}, {"frequency_cm-1": 1121, "symmetry": "E (⊥ c)", "relative_intensity": 8, "raman_active": true, "kinetic_energy": "O 78%, P 21%", "motion": "stretches P–O"}, {"frequency_cm-1": 1209, "symmetry": "A2", "relative_intensity": null, "raman_active": false, "kinetic_energy": "O 71%, P 29%", "motion": "stretches P–O antisymmetrically"}, {"frequency_cm-1": 1234, "symmetry": "A1 (∥ c)", "relative_intensity": 6, "raman_active": true, "kinetic_energy": "O 72%, P 28%", "motion": "stretches P–O antisymmetrically"}, {"frequency_cm-1": 1289, "symmetry": "A2", "relative_intensity": null, "raman_active": false, "kinetic_energy": "O 66%, P 34%", "motion": "stretches P–O antisymmetrically"}]}, "structure": {"cell": {"a": 8.803, "c": 22.515}, "sites": [["Zr", "6a", 0, 0, -0.0003], ["Ta", "6a", 0, 0, 0.2171], ["P", "18b", 0.0585, 0.3797, 0.2767], ["O", "18b", 0.0198, 0.1953, 0.5556], ["O", "18b", 0.047, 0.1998, 0.2671], ["O", "18b", 0.1411, 0.458, 0.6201], ["O", "18b", 0.1759, 0.466, 0.3317]], "relaxed_in": "r²SCAN", "starting_structure": "a guess, made by putting other elements into another crystal's structure, and relaxing or resizing it with learned potentials"}, "ground_state": {"method": "r²SCAN", "program": "dft", "energy_above_hull_meV_per_atom": 0, "magnetic_order": "none"}, "notes_on_the_results": {"notes": ["The Born charges, as means over directions and each element's atoms, are 5.69 for Zr, 6.85 for Ta, 4.62 for P and −2.20 for O. A line's dipole needn't follow from the mean Born charges, since their principal values run from 3.43 to 5.65 for P and from −5.06 to −0.97 for O."]}, "run_times": {"this_property": ["r²SCAN DFPT Γ-point phonons, permittivity and Born charges with their ground state (34 atoms, 25 k-points, further k-points of its own for the field's response): 94 s on 16 vCPUs (Intel Xeon)."]}}